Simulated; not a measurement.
{"material": "P6₃mc ZnO(10-10) on I-42m Zr₃GeO₈(001)", "family": "junctions of semiconductors and insulators", "design": {"substrate": "Zr3GeO8", "film": "ZnO", "fit": 1}, "method": "One abrupt interface between two stoichiometric slabs in vacuum, at 0 K, with the film strained to the substrate. Indices are on the axes of each space group's standard setting. Each crystal was relaxed beforehand in r²SCAN+rVV10 in VASP. The learned potential PET-MAD ranked its faces and endings, and with D3 chose the arrangement, and but for magnetic metals and some other magnets set the film's thinning and inner displacements and each slab's far face, which DFT holds as they are. r²SCAN+rVV10 in our DFT code (PAW, 480 eV, dipole correction) relaxed up to 6 Å on each side of the interface, and the same atoms of each slab alone, for up to three pairs of endings. The values are those of the pair with the highest work of separation less the cost of its two cuts, which is the potential's less what the bare slabs gain in DFT. Band edges are those of the unstrained bulk crystals in HSE06, plus any spin–orbit shift from r²SCAN in VASP, lined up by the atoms' potentials in each slab's middle, and followed to the interface along any field there.", "check_against_measurements": {"summary": "The valence offsets were compared with published measurements on 103 pairs, whatever face was measured, and the conduction offsets on 40, many of them derived from measured gaps. They were 0.91 and 0.93 eV off (root mean square). Half of the valence offsets were within 0.38 eV, but 19 missed by over 1 eV, and the worst by 3.9 eV. Sorted afterwards, those with a face that is said to be made neutral by a partly filled plane, or with a warning of a field, did no better than predicting no change, and those with a gap of over 6 eV were about 1.2 eV off. The work and the dipole are unchecked. About a fifth of the library was added after this comparison: most of its magnets, ordered alloys and semimetals, every crystal of over 24 atoms, and those with Pr, Nd or a noble gas.", "properties": {"valence offset": {"bar": "missed, with a mean error in a change of 0.92 eV, against a bar of 0.35 and 1.76 for predicting no change", "least_change_taken_as_resolved": "0.95 eV"}, "conduction offset": {"bar": "missed, with a mean error in a change of 0.70 eV, against a bar of 0.35 and 1.42 for predicting no change", "least_change_taken_as_resolved": "0.95 eV"}}}, "known_limit": "Our DFT code often warns that a k-mesh, which is shifted off Γ, lacks the crystal's symmetry. For 107 bulk crystals with that warning, the HSE06 gaps were within 0.1 eV of VASP's. Its effect on the slabs is untested.", "warnings": ["Nothing tests how far the two crystals would react in time, or whether this interface could be grown. Other faces, endings or oxygen contents can give very different values."], "substrate": {"formula": "Zr3GeO8", "space_group": "I-42m", "lattice_lengths_A": [5.009, 5.009, 10.454], "face": "(001)", "cells_in_the_ending": 1, "outer_planes_before_relaxing": "O₂, Zr₂ at 1.0 Å, O₂ at 1.9 Å, O₂ at 2.6 Å", "on_the_relaxed_bare_face": "each element's outermost atom lies at a depth of 0.0 Å for O, 0.9 Å for Zr and 3.6 Å for Ge", "hse06_gap_eV": 5.72, "r2scan_rvv10_gap_without_spin_orbit_coupling_eV": 4.58, "spin_orbit_coupling_included": true, "bare_ionisation_energy_eV": 8.82, "bare_electron_affinity_eV": 3.11}, "film": {"formula": "ZnO", "space_group": "P6_3mc", "lattice_lengths_A": [3.232, 3.232, 5.202], "face": "(10-10)", "cells_in_the_ending": 1, "outer_planes_before_relaxing": "ZnO, ZnO at 0.9 Å, ZnO at 2.8 Å", "on_the_relaxed_bare_face": "each element's outermost atom lies at a depth of 0.0 Å for O and 0.3 Å for Zn", "note": "The lattice lengths are the unstrained crystal's, and the bare levels the strained film's.", "hse06_gap_eV": 2.52, "r2scan_rvv10_gap_without_spin_orbit_coupling_eV": 1.19, "spin_orbit_coupling_included": true, "bare_ionisation_energy_eV": 6.95, "bare_electron_affinity_eV": 4.43}, "fit": "3 cells of ZnO(10-10) on 2 of Zr₃GeO₈(001), with [0001] along [100], in 50.2 Å² and 192 atoms; the film is strained by +3.3% and −3.7% in the plane and −0.1% along its normal", "values": {"valence_offset_eV": 1.19, "conduction_offset_eV": -2.01, "work_of_separation_J_per_m2": 1.39, "shortest_distance_across_A": 1.95, "interface_dipole_eV": -0.68, "alignment": "straddling (type I), with the lower conduction edge in ZnO and the higher valence edge in ZnO"}, "standard_errors": {"work_of_separation_J_per_m2": 0.01, "valence_offset_eV": 0.11, "conduction_offset_eV": 0.11, "interface_dipole_eV": 0.2, "shortest_distance_across_A": 0.01}, "definitions": {"valence_offset_eV": "The film's valence edge less the substrate's.", "conduction_offset_eV": "The film's conduction edge less the substrate's.", "work_of_separation_J_per_m2": "The energy to part the interface into two relaxed slabs, with the film still strained.", "shortest_distance_across_A": "The shortest distance between an atom of the substrate and one of the film.", "interface_dipole_eV": "How far joining raises the film's levels against the substrate's, from where a common vacuum level puts them.", "standard_errors": "Rough allowances for tied endings, a field in a slab, charge in r²SCAN's bands or a semimetal's gap on the k-mesh. They aren't statistical, and leave out the method's own error."}, "search": ["the learned potential PET-MAD, with D3's dispersion, relaxed 32 placings of 2 pairs of endings, and has a work of separation of 1.41 J/m² for this one", "Zr₃GeO₈ ends, before relaxing and in one cell of its face, in O₂, Zr₂ at 1.0 Å, O₂ at 1.9 Å, O₂ at 2.6 Å", "ZnO ends, before relaxing and in one cell of its face, in ZnO, ZnO at 0.9 Å, ZnO at 2.8 Å"], "other_endings": ["in the same DFT with Zr₃GeO₈ ending in O₂, ZrGe at 0.9 Å, O₂ at 1.9 Å, O₂ at 2.6 Å, which ranks 0.01 J/m² behind: valence offset +1.42 eV, conduction offset −1.78 eV, dipole −0.29 eV and work of separation 1.38 J/m², with a bare ionisation energy of 8.66 eV for Zr₃GeO₈ and Zn–O nearest across (its joined cell's furthest atom, of O, moved 0.90 Å)", "another pair of endings ties with the first, in this ranking or in the potential's alone, so its values could have come first"], "bonding": "shortest distance across 1.95 Å (Zn–O, the film's atom first); contacts within 1.17 times their covalent radii and 0.7 Å of both atoms' shortest: Zn–O 8.0 per nm² at 1.95–2.16 Å, O–Zr 6.0 per nm² at 2.21–2.56 Å", "structure": {"cell_A": [[5.009, 0.0, 0.0], [0.0, 10.018, 0.0], [0.0, 0.0, 56.0]], "symbols": "O O Zr Ge O O O O Zr Zr O O O O Zr Ge O O O O Zr Zr O O O O Zr Ge O O O O Zr Zr O O O O Zr Ge O O O O Zr Zr O O O O Zr Ge O O O O Zr Zr O O O O Zr Ge O O O O Zr Zr O O O O Zr Ge O O O O Zr Zr O O O O Zr Ge O O O O Zr Zr O O Zn O Zn O Zn O Zn O Zn O Zn O Zn O Zn O Zn O Zn O Zn O Zn O Zn O Zn O Zn O Zn O Zn O Zn O Zn O Zn O Zn O Zn O Zn O Zn O Zn O Zn O Zn O Zn O Zn O Zn O Zn O Zn O Zn O Zn O Zn O Zn O Zn O Zn O Zn O Zn O Zn O Zn O Zn O Zn O Zn O Zn O Zn O Zn O", "substrate_atoms": 96, "positions_from_the_learned_potential_A": [[3.66, 3.67, 6.9], [1.33, 1.34, 6.9], [5.0, 0.0, 7.84], [2.5, 2.51, 7.61], [3.58, 1.42, 8.57], [1.42, 3.58, 8.57], [0.96, 0.97, 9.5], [4.04, 4.04, 9.5], [5.01, 2.51, 10.39], [2.5, 0.0, 10.39], [3.48, 1.53, 11.32], [1.53, 3.48, 11.32], [1.07, 1.07, 12.09], [3.94, 3.94, 12.09], [2.5, 2.5, 13.02], [0.0, 0.0, 13.02], [1.07, 3.94, 13.96], [3.94, 1.07, 13.96], [3.49, 3.49, 14.69], [1.52, 1.52, 14.69], [2.5, 0.0, 15.64], [0.0, 2.5, 15.64], [0.99, 4.02, 16.59], [4.02, 0.99, 16.59], [3.57, 3.57, 17.31], [1.44, 1.44, 17.31], [0.0, 0.0, 18.25], [2.5, 2.5, 18.25], [3.57, 1.44, 19.19], [1.44, 3.57, 19.19], [0.99, 0.99, 19.91], [4.02, 4.02, 19.91], [0.0, 2.5, 20.86], [2.5, 0.0, 20.86], [3.52, 1.53, 21.8], [1.53, 3.46, 21.82], [1.19, 1.01, 22.58], [3.9, 3.96, 22.58], [2.55, 2.48, 23.51], [0.01, 10.01, 23.42], [1.0, 3.81, 24.35], [4.16, 1.29, 24.27], [3.4, 3.53, 25.32], [1.74, 1.34, 25.39], [2.43, 9.99, 26.72], [0.06, 2.45, 25.87], [0.79, 3.93, 27.03], [4.32, 0.99, 26.98], [3.66, 8.68, 6.9], [1.33, 6.35, 6.9], [5.0, 5.01, 7.84], [2.5, 7.51, 7.61], [3.58, 6.43, 8.57], [1.42, 8.59, 8.57], [0.96, 5.97, 9.5], [4.04, 9.05, 9.5], [5.01, 7.52, 10.39], [2.5, 5.01, 10.39], [3.48, 6.54, 11.32], [1.53, 8.49, 11.32], [1.07, 6.08, 12.09], [3.94, 8.95, 12.09], [2.5, 7.51, 13.02], [0.0, 5.01, 13.02], [1.07, 8.95, 13.96], [3.94, 6.08, 13.96], [3.49, 8.5, 14.69], [1.52, 6.53, 14.69], [2.5, 5.01, 15.64], [0.0, 7.51, 15.64], [0.99, 9.03, 16.59], [4.02, 5.99, 16.59], [3.57, 8.58, 17.31], [1.44, 6.44, 17.31], [0.0, 5.01, 18.25], [2.5, 7.51, 18.25], [3.57, 6.44, 19.19], [1.44, 8.58, 19.19], [0.99, 5.99, 19.91], [4.02, 9.03, 19.91], [0.0, 7.51, 20.86], [2.5, 5.01, 20.86], [3.48, 6.56, 21.81], [1.49, 8.49, 21.82], [1.12, 6.04, 22.58], [3.83, 9.0, 22.58], [2.47, 7.53, 23.52], [0.01, 5.0, 23.47], [0.87, 8.77, 24.33], [4.01, 6.19, 24.32], [3.29, 8.66, 25.37], [1.58, 6.43, 25.29], [2.48, 4.97, 26.37], [4.92, 7.52, 25.86], [0.83, 8.74, 27.17], [4.05, 6.15, 27.0], [1.97, 1.4, 48.81], [0.14, 1.4, 49.1], [4.64, 3.07, 48.32], [2.67, 3.07, 48.22], [2.12, 3.07, 46.29], [0.16, 3.07, 46.35], [4.66, 1.4, 45.46], [2.67, 1.4, 45.45], [2.13, 1.4, 43.56], [0.15, 1.4, 43.55], [4.64, 3.06, 42.65], [2.66, 3.07, 42.66], [2.13, 3.06, 40.76], [0.15, 3.07, 40.75], [4.64, 1.39, 39.85], [2.66, 1.4, 39.86], [2.13, 1.4, 37.97], [0.15, 1.4, 37.96], [4.64, 3.06, 37.06], [2.66, 3.07, 37.07], [2.13, 3.06, 35.17], [0.15, 3.07, 35.16], [4.64, 1.39, 34.26], [2.66, 1.4, 34.27], [2.12, 1.47, 32.38], [0.14, 1.46, 32.4], [4.62, 9.75, 31.66], [2.66, 9.75, 31.63], [2.04, 3.04, 29.4], [0.06, 3.06, 29.57], [4.46, 1.36, 28.88], [2.37, 1.22, 28.57], [1.97, 4.74, 48.81], [0.14, 4.74, 49.1], [4.64, 6.41, 48.32], [2.67, 6.41, 48.22], [2.12, 6.41, 46.29], [0.16, 6.41, 46.35], [4.66, 4.74, 45.46], [2.67, 4.74, 45.45], [2.13, 4.73, 43.56], [0.15, 4.74, 43.55], [4.64, 6.4, 42.65], [2.66, 6.41, 42.66], [2.13, 6.4, 40.76], [0.15, 6.41, 40.75], [4.64, 4.73, 39.85], [2.66, 4.74, 39.86], [2.13, 4.73, 37.97], [0.15, 4.74, 37.96], [4.64, 6.4, 37.06], [2.66, 6.41, 37.07], [2.13, 6.4, 35.17], [0.15, 6.41, 35.16], [4.64, 4.73, 34.26], [2.66, 4.74, 34.27], [2.16, 4.74, 32.32], [0.18, 4.73, 32.37], [4.6, 3.1, 31.46], [2.61, 3.07, 31.35], [2.33, 6.51, 29.41], [0.35, 6.42, 29.56], [4.75, 4.8, 28.57], [2.72, 4.7, 28.56], [1.97, 8.08, 48.81], [0.14, 8.08, 49.1], [4.64, 9.75, 48.32], [2.67, 9.75, 48.22], [2.12, 9.75, 46.29], [0.16, 9.75, 46.35], [4.66, 8.08, 45.46], [2.67, 8.08, 45.45], [2.13, 8.07, 43.56], [0.15, 8.07, 43.55], [4.64, 9.74, 42.65], [2.66, 9.75, 42.66], [2.13, 9.74, 40.76], [0.15, 9.74, 40.75], [4.64, 8.07, 39.85], [2.66, 8.08, 39.86], [2.13, 8.07, 37.97], [0.15, 8.07, 37.96], [4.64, 9.74, 37.06], [2.66, 9.75, 37.07], [2.13, 9.74, 35.17], [0.15, 9.74, 35.16], [4.64, 8.07, 34.26], [2.66, 8.08, 34.27], [2.16, 8.0, 32.37], [0.19, 8.03, 32.39], [4.72, 6.38, 31.42], [2.73, 6.39, 31.39], [2.11, 9.71, 29.78], [0.15, 9.82, 29.81], [4.82, 8.16, 28.83], [2.89, 8.28, 28.71]], "relaxed_positions_A": [[3.66, 3.67, 6.9], [1.33, 1.34, 6.9], [5.0, 0.0, 7.84], [2.5, 2.51, 7.61], [3.58, 1.42, 8.57], [1.42, 3.58, 8.57], [0.96, 0.97, 9.5], [4.04, 4.04, 9.5], [5.01, 2.51, 10.39], [2.5, 0.0, 10.39], [3.48, 1.53, 11.32], [1.53, 3.48, 11.32], [1.07, 1.07, 12.09], [3.94, 3.94, 12.09], [2.5, 2.5, 13.02], [0.0, 0.0, 13.02], [1.07, 3.94, 13.96], [3.94, 1.07, 13.96], [3.49, 3.49, 14.69], [1.52, 1.52, 14.69], [2.5, 0.0, 15.64], [0.0, 2.5, 15.64], [0.99, 4.02, 16.59], [4.02, 0.99, 16.59], [3.57, 3.57, 17.31], [1.44, 1.44, 17.31], [0.0, 0.0, 18.25], [2.5, 2.5, 18.25], [3.57, 1.44, 19.19], [1.44, 3.57, 19.19], [0.99, 0.99, 19.91], [4.02, 4.02, 19.91], [0.0, 2.5, 20.86], [2.5, 0.0, 20.86], [3.52, 1.52, 21.79], [1.53, 3.46, 21.81], [1.19, 1.0, 22.58], [3.9, 3.95, 22.58], [2.55, 2.47, 23.51], [0.01, 10.01, 23.43], [1.01, 3.81, 24.35], [4.16, 1.28, 24.27], [3.4, 3.52, 25.31], [1.74, 1.33, 25.39], [2.43, 9.97, 26.74], [0.07, 2.43, 25.88], [0.79, 3.92, 27.03], [4.32, 0.98, 26.98], [3.66, 8.68, 6.9], [1.33, 6.35, 6.9], [5.0, 5.01, 7.84], [2.5, 7.51, 7.61], [3.58, 6.43, 8.57], [1.42, 8.59, 8.57], [0.96, 5.97, 9.5], [4.04, 9.05, 9.5], [5.01, 7.52, 10.39], [2.5, 5.01, 10.39], [3.48, 6.54, 11.32], [1.53, 8.49, 11.32], [1.07, 6.08, 12.09], [3.94, 8.95, 12.09], [2.5, 7.51, 13.02], [0.0, 5.01, 13.02], [1.07, 8.95, 13.96], [3.94, 6.08, 13.96], [3.49, 8.5, 14.69], [1.52, 6.53, 14.69], [2.5, 5.01, 15.64], [0.0, 7.51, 15.64], [0.99, 9.03, 16.59], [4.02, 5.99, 16.59], [3.57, 8.58, 17.31], [1.44, 6.44, 17.31], [0.0, 5.01, 18.25], [2.5, 7.51, 18.25], [3.57, 6.44, 19.19], [1.44, 8.58, 19.19], [0.99, 5.99, 19.91], [4.02, 9.03, 19.91], [0.0, 7.51, 20.86], [2.5, 5.01, 20.86], [3.48, 6.55, 21.8], [1.49, 8.49, 21.81], [1.12, 6.04, 22.57], [3.84, 9.0, 22.58], [2.47, 7.53, 23.52], [0.01, 4.99, 23.47], [0.87, 8.76, 24.32], [4.0, 6.18, 24.31], [3.29, 8.66, 25.37], [1.58, 6.43, 25.28], [2.48, 4.96, 26.36], [4.92, 7.52, 25.86], [0.8, 8.74, 27.16], [4.05, 6.14, 26.99], [1.97, 1.43, 48.81], [0.14, 1.43, 49.1], [4.64, 3.09, 48.32], [2.67, 3.1, 48.22], [2.13, 3.09, 46.29], [0.16, 3.09, 46.34], [4.66, 1.42, 45.46], [2.67, 1.42, 45.44], [2.13, 1.42, 43.56], [0.16, 1.42, 43.55], [4.64, 3.09, 42.65], [2.66, 3.09, 42.66], [2.13, 3.09, 40.76], [0.16, 3.09, 40.75], [4.64, 1.42, 39.85], [2.66, 1.42, 39.86], [2.13, 1.42, 37.96], [0.16, 1.42, 37.96], [4.64, 3.09, 37.06], [2.66, 3.09, 37.06], [2.13, 3.09, 35.17], [0.16, 3.09, 35.16], [4.64, 1.42, 34.26], [2.66, 1.42, 34.27], [2.12, 1.5, 32.38], [0.14, 1.49, 32.39], [4.63, 9.77, 31.67], [2.66, 9.78, 31.63], [2.03, 3.07, 29.39], [0.05, 3.09, 29.56], [4.46, 1.37, 28.89], [2.35, 1.25, 28.55], [1.97, 4.76, 48.81], [0.14, 4.76, 49.1], [4.64, 6.43, 48.32], [2.67, 6.43, 48.22], [2.13, 6.43, 46.29], [0.16, 6.43, 46.34], [4.66, 4.76, 45.46], [2.67, 4.76, 45.44], [2.13, 4.76, 43.56], [0.16, 4.76, 43.55], [4.64, 6.43, 42.65], [2.66, 6.43, 42.66], [2.13, 6.43, 40.76], [0.16, 6.43, 40.75], [4.64, 4.76, 39.85], [2.66, 4.76, 39.86], [2.13, 4.76, 37.96], [0.16, 4.76, 37.96], [4.64, 6.43, 37.06], [2.66, 6.43, 37.06], [2.13, 6.43, 35.17], [0.16, 6.43, 35.16], [4.64, 4.76, 34.26], [2.66, 4.76, 34.27], [2.16, 4.77, 32.32], [0.18, 4.76, 32.37], [4.6, 3.13, 31.45], [2.61, 3.09, 31.34], [2.33, 6.54, 29.39], [0.35, 6.44, 29.54], [4.74, 4.82, 28.55], [2.71, 4.73, 28.55], [1.97, 8.1, 48.81], [0.14, 8.1, 49.1], [4.64, 9.77, 48.32], [2.67, 9.77, 48.22], [2.13, 9.77, 46.29], [0.16, 9.77, 46.34], [4.66, 8.1, 45.46], [2.67, 8.1, 45.44], [2.13, 8.1, 43.56], [0.16, 8.1, 43.55], [4.64, 9.77, 42.65], [2.66, 9.77, 42.66], [2.13, 9.77, 40.76], [0.16, 9.77, 40.75], [4.64, 8.1, 39.85], [2.66, 8.1, 39.86], [2.13, 8.1, 37.96], [0.16, 8.1, 37.96], [4.64, 9.77, 37.06], [2.66, 9.77, 37.06], [2.13, 9.77, 35.17], [0.16, 9.77, 35.16], [4.64, 8.1, 34.26], [2.66, 8.1, 34.27], [2.16, 8.02, 32.37], [0.19, 8.05, 32.39], [4.72, 6.41, 31.41], [2.73, 6.42, 31.37], [2.11, 9.74, 29.79], [0.15, 9.84, 29.82], [4.81, 8.19, 28.84], [2.89, 8.33, 28.66]], "largest_force_eV_per_A": 0.015}, "run_times": ["structure search with the learned potential PET-MAD and D3 (192 atoms): 304 s on 16 vCPUs (Intel Xeon).", "r²SCAN+rVV10 potentials and edges of a bulk crystal in our DFT code, 2 runs (4 to 12 atoms): 4 to 9 s each on 16 vCPUs (AMD EPYC, Intel Xeon).", "HSE06 band edges of a bulk crystal in our DFT code, 2 runs (4 to 12 atoms): 13 s each on 16 vCPUs (AMD EPYC, Intel Xeon).", "r²SCAN+rVV10 relaxation of a slab in our DFT code, 5 runs (96 to 192 atoms): 34 to 698 s each on 16 vCPUs (AMD EPYC, Intel Xeon).", "r²SCAN+rVV10 single point of a slab in our DFT code, 5 runs (96 to 192 atoms): 21 to 167 s each on 16 vCPUs (AMD EPYC, Intel Xeon)."]}